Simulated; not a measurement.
{"subject": "Segregation of Ni to the Σ3 (111)[1-10] symmetric tilt boundary of Cu (fcc)", "series": ["Guests at the Σ3 (111)[1-10] symmetric tilt boundary of Cu (fcc), in which the guest changes", "Ni at the grain boundaries of Cu (fcc), in which the boundary changes", "Ni at the Σ3 (111)[1-10] symmetric tilt boundary of fcc metals, in which the host changes"], "method": "Plane-wave PAW r²SCAN, at a cutoff of 480 eV, with no spin–orbit coupling, zero-point energy or entropy. The periodic cell has 144 sites and one guest for every 0.66 nm² of the boundary, 8.8 Å from its images. Its size is fixed, and its second boundary, whose atoms are held, is 12.4 Å away. The learned potential PET-MAD proposed forms at the boundary from 15 starts. r²SCAN relaxed 2 of those forms, mostly the likeliest to be lowest. The perfect crystal, in a cell of 108 sites, was searched likewise. The starts had the guest both on sites and in holes, and an atom that it replaces goes to the perfect crystal. A guest beside a vacancy wasn't tried, and a large one may lie lower there. Relaxations ran to 0.015 eV/Å, looser than the program's default, on 6 k-points with a Gaussian smearing of 0.25 eV. Each energy is a single point on 35 k-points, at a smearing of 0.15 eV, with a search for lower electronic states, extrapolated to no smearing. In those the program solves a few k-points and interpolates to the rest, which isn't its default, and the search's trials take a coarser mesh. The other cells' meshes are about as dense. The other methods are such single points on r²SCAN's lowest structures, scaled to their own volume of Cu: PBEsol (360 eV, lengths × 0.9964) and RPBE (360 eV, lengths × 1.0269). Neighbours are an element's atoms up to 1.25 times as far as its nearest. A segregation energy is a form's energy less that of the guest's lowest form in the perfect crystal, so a negative one means that the boundary binds it. Whether the guest would dissolve or precipitate isn't tested.", "known_errors": "In our tests on 14 cases in metals, twice the area moved the lowest segregation energy by 0.04 eV on average (6% of the mean size, and at most 0.20 eV), and the change in the work of separation by 0.05 eV on average (5% of the mean size, and at most 0.39 eV). Harder searches on other potentials found a form over 0.05 eV lower, in the bulk or at the boundary, in none of 40 random cases, and on the faces in 1 of 40.", "lab_check": "This sort missed its lab check, of segregation energies in metals. Differences between guests' enthalpies in one metal were off by 0.43 eV, or 139% of their measured size. The median of three of our higher-energy boundaries stood for a polycrystal. Ours is the lowest site's energy at 0 K, while a measurement is made hot, and averages over many sites.", "clean_boundary": {"method": "r²SCAN", "crystal": "fcc", "sigma": 3, "disorientation_deg": 60.0, "energy_J_m2": 0.024, "excess_volume_A": -0.0, "work_of_separation_J_m2": 3.15, "roomiest_hole_radius_A": 1.79, "roomiest_hole_radius_in_the_bulk_A": 1.79, "repeat_in_coincidence_cells": 1, "found_by": "A search of 3,379 trials on interatomic potentials, ranked by the learned PET-MAD, varied the grains' slide, the boundary's number of atoms and its repeat, at the crystal's composition. r²SCAN relaxed the lowest candidates, and this is the lowest of those that ended soundly, or the simplest that ties with it."}, "in_the_perfect_crystal": [{"form": "in place of Cu", "r²SCAN": {"site_without_the_guest": {"neighbours": "12 Cu at a mean 2.53 Å", "Voronoi_volume_A3": 11.4}, "guest_to_neighbours_A": {"Cu": [2.51, 2.51, 2.52, 2.52, 2.52, 2.52, 2.52, 2.52, 2.52, 2.52, 2.52, 2.52]}, "guest_Voronoi_volume_A3": 11.3, "largest_move_of_the_host_A": 0.01, "guest_Bader_charge_e": -0.08}}], "at_the_boundary": [{"form": "in place of Cu, 2.1 Å from the plane", "such_places_per_nm2": 36.13, "r²SCAN": {"site_without_the_guest": {"neighbours": "12 Cu at a mean 2.53 Å", "Voronoi_volume_A3": 11.4}, "guest_to_neighbours_A": {"Cu": [2.51, 2.51, 2.51, 2.51, 2.52, 2.52, 2.52, 2.52, 2.52, 2.52, 2.52, 2.52]}, "guest_Voronoi_volume_A3": 11.3, "largest_move_of_the_host_A": 0.04, "guest_Bader_charge_e": -0.08, "segregation_energy_eV": 0.01}}, {"form": "in place of Cu, on the plane", "such_places_per_nm2": 18.06, "r²SCAN": {"site_without_the_guest": {"neighbours": "12 Cu at a mean 2.53 Å", "Voronoi_volume_A3": 11.4}, "guest_to_neighbours_A": {"Cu": [2.51, 2.51, 2.52, 2.52, 2.52, 2.52, 2.52, 2.52, 2.52, 2.52, 2.52, 2.52]}, "guest_Voronoi_volume_A3": 11.3, "largest_move_of_the_host_A": 0.05, "guest_Bader_charge_e": -0.08, "segregation_energy_eV": 0.03}}], "lowest_form": {"segregation_energy_eV": {"r²SCAN": 0.01, "PBEsol": 0.01, "RPBE": 0.01}, "agreement": "In r²SCAN, PBEsol and RPBE the value is within 0.05 eV of zero."}, "cohesion": {"method": "The cell is parted at the weakest cut that was found for the clean boundary (others may be as weak) by 13 Å of vacuum, with a dipole correction, and relaxed. The change in the work of separation is the guest's energy on the faces less that in its lowest form at the boundary (Rice and Wang's measure), so a positive one strengthens it and a negative one embrittles it. This is ideal brittle parting, with no plasticity, and it matters only as far as the guest gathers there. r²SCAN relaxed 2 of the potential's forms on the faces.", "lab_check": "This sort passed its lab check, of the sign of a guest's effect on cohesion in metals. Most of those measurements are loose, and the size of the change is unchecked.", "with_the_guest_in_its_lowest_form_on_or_just_under_either_face": {"form": "in place of Cu, 2.0 Å beneath the outermost plane of a face", "r²SCAN": {"site_without_the_guest": {"neighbours": "12 Cu at a mean 2.52 Å", "Voronoi_volume_A3": 11.3}, "guest_to_neighbours_A": {"Cu": [2.49, 2.49, 2.49, 2.51, 2.51, 2.51, 2.52, 2.52, 2.52, 2.52, 2.52, 2.52]}, "guest_Voronoi_volume_A3": 11.2, "largest_move_of_the_host_A": 0.02, "guest_Bader_charge_e": -0.06, "change_in_work_function_eV": 0.0, "segregation_energy_eV": 0.03}, "change_in_work_of_separation_eV_per_guest": {"r²SCAN": 0.02, "PBEsol": 0.02, "RPBE": 0.02}, "at_this_coverage": {"r²SCAN": {"J_m2": 0.0, "percent_of_the_clean_work": 0.2}}, "agreement": "In r²SCAN, PBEsol and RPBE the value is within 0.05 eV of zero."}, "with_the_guest_left_where_that_cut_finds_it": "the same form"}, "structure": {"about": "The lowest form at the boundary, relaxed in r²SCAN, in Å, from the guest outwards. The boundary is normal to z.", "cell": [[7.585, -4.379, 0.0], [7.585, 4.379, 0.0], [0.0, 0.0, 24.772]], "atoms": "Ni 0.00 0.00 0.00; Cu -1.25 0.72 -2.05; Cu 1.26 0.72 -2.05; Cu 0.00 -1.46 -2.05; Cu 1.25 -0.72 2.06; Cu -1.26 2.18 0.00; Cu -2.52 0.00 0.00; Cu 1.26 2.18 0.00; Cu -1.26 -2.18 0.00; Cu 2.52 0.00 0.00; Cu 1.26 -2.18 0.00; Cu -0.01 1.45 2.06; Cu -1.26 -0.72 2.06; Cu 0.00 2.92 -2.06; Cu -2.53 -1.46 -2.06; Cu 2.53 1.46 2.07; Cu 2.53 -1.46 -2.06; Cu -0.01 -2.92 2.07; Cu -2.54 1.46 2.07; Cu 0.00 0.00 4.13; Cu 0.01 1.45 -4.12; Cu -1.26 -0.74 -4.12; Cu -2.52 2.92 -2.06; Cu -3.79 0.73 -2.06; Cu 1.27 -0.74 -4.12; Cu 3.78 -0.73 2.07; Cu 2.52 -2.92 2.07; Cu 2.53 2.92 -2.06; Cu -1.26 -3.65 -2.06; Cu 3.80 0.73 -2.06; Cu 0.00 4.38 0.00; Cu -3.79 2.19 0.00; Cu 3.79 2.19 0.00; Cu 1.26 3.65 2.07; Cu -2.53 -2.92 2.07; Cu -3.80 -0.73 2.07; Cu -1.26 2.19 4.13; Cu -2.53 0.00 4.13; Cu 1.26 2.19 4.13; Cu -1.26 -2.19 4.13; Cu 2.53 0.00 4.13; Cu 1.27 -2.19 4.13; Cu -2.52 1.45 -4.12; Cu 2.53 1.45 -4.12; Cu 0.01 -2.92 -4.12; Cu -5.06 0.00 0.00; Cu 5.06 0.00 0.00; Cu -1.26 3.64 -4.12; Cu -3.78 -0.74 -4.12; Cu 1.27 3.64 -4.12; Cu 3.80 -0.74 -4.12; Cu -3.79 2.19 4.13; Cu 3.79 2.19 4.13; Cu 0.01 -0.01 -6.18; Cu -1.26 0.73 6.20; Cu 1.27 0.73 6.20; Cu 0.01 -1.46 6.20; Cu -5.05 0.00 4.13; Cu 5.06 0.00 4.13; Cu -1.25 2.18 -6.18; Cu -2.52 -0.01 -6.18; Cu -5.05 1.45 -4.12; Cu 1.28 2.18 -6.18; Cu -1.25 -2.20 -6.18; Cu -6.32 0.73 -2.06; Cu 2.54 -0.01 -6.18; Cu 1.28 -2.20 -6.18; Cu 6.32 -0.73 2.07; Cu 5.06 1.45 -4.12; Cu 0.01 2.92 6.20; Cu -2.52 -1.46 6.20; Cu 2.54 -1.46 6.20; Cu -2.52 2.92 6.20; Cu -3.79 0.73 6.20; Cu 3.80 0.73 6.20; Cu -3.78 2.18 -6.18; Cu 3.80 2.18 -6.18; Cu -5.04 -0.01 -6.18; Cu 5.07 -0.01 -6.18; Cu -5.05 -1.46 6.20; Cu -1.25 0.72 -8.25; Cu 1.28 0.72 -8.25; Cu 0.02 -1.47 -8.25; Cu 0.01 1.45 8.26; Cu -1.25 -0.74 8.26; Cu 1.27 -0.74 8.26; Cu -7.58 0.00 4.13; Cu 0.02 2.91 -8.25; Cu -2.51 -1.47 -8.25; Cu 2.55 -1.47 -8.25; Cu -2.52 1.45 8.26; Cu 2.54 1.45 8.26; Cu 0.01 -2.93 8.26; Cu -6.31 0.73 6.20; Cu 6.33 0.73 6.20; Cu -3.77 0.72 -8.25; Cu -2.51 2.91 -8.25; Cu 2.55 2.91 -8.25; Cu 3.81 0.72 -8.25; Cu -1.26 3.64 8.26; Cu -3.78 -0.74 8.26; Cu 3.80 -0.74 8.26; Cu -7.57 -0.01 -6.18; Cu -5.05 1.45 8.26; Cu 5.07 1.45 8.26; Cu 0.01 -0.01 10.32; Cu -6.30 0.72 -8.25; Cu 0.02 1.45 -10.32; Cu -1.24 -0.74 -10.32; Cu 1.29 -0.74 -10.32; Cu -6.31 -0.74 8.26; Cu 6.34 0.72 -8.25; Cu -1.25 2.18 10.33; Cu -2.52 -0.01 10.33; Cu 1.28 2.18 10.33; Cu -1.25 -2.20 10.33; Cu 2.54 -0.01 10.33; Cu 1.28 -2.20 10.33; Cu -2.50 1.45 -10.32; Cu 2.55 1.45 -10.32; Cu 0.02 -2.93 -10.32; Cu -1.24 3.64 -10.32; Cu -3.77 -0.74 -10.32; Cu 1.29 3.64 -10.32; Cu 3.82 -0.74 -10.32; Cu -3.78 2.18 10.32; Cu 0.01 4.37 10.32; Cu 3.81 2.18 10.32; Cu -5.04 -0.01 10.33; Cu 5.07 -0.01 10.33; Cu -5.03 1.45 -10.32; Cu 5.08 1.45 -10.32; Cu -1.25 0.72 -12.38; Cu 1.28 0.72 -12.38; Cu 0.02 -1.47 -12.38; Cu 0.02 2.91 -12.38; Cu -2.51 -1.47 -12.38; Cu 2.55 -1.47 -12.38; Cu -2.51 2.91 -12.38; Cu -3.78 0.72 -12.38; Cu 2.55 2.91 -12.38; Cu 3.81 0.72 -12.38; Cu -6.30 0.72 -12.38; Cu 6.34 0.72 -12.38"}, "run_times": ["relaxations with the learned potential PET-MAD, which propose the guest's sites, 3 runs (108 to 144 atoms): 90 to 359 s each on 16 vCPUs (AMD EPYC, Intel Xeon).", "r²SCAN relaxation, 4 runs (108 to 109 atoms): 104 to 298 s each on 8 vCPUs (AMD EPYC).", "r²SCAN single point, with a search for lower electronic states, in the DFT code, 4 runs (108 to 144 atoms): 27 to 91 s each on one H200.", "PBEsol stresses of the perfect crystal, for its lattice, in the DFT code (1 atoms): 4 s on 16 vCPUs (AMD EPYC).", "PBEsol single point, with a search for lower electronic states, in the DFT code, 2 runs (108 atoms): 322 to 393 s each on 8 vCPUs (AMD EPYC).", "RPBE stresses of the perfect crystal, for its lattice, in the DFT code (1 atoms): 5 s on 16 vCPUs (AMD EPYC).", "RPBE single point, with a search for lower electronic states, in the DFT code, 2 runs (108 atoms): 355 to 446 s each on 8 vCPUs (AMD EPYC).", "r²SCAN relaxation, 5 runs (144 atoms): 11 to 25 s each on one H200.", "r²SCAN relaxation, 3 runs (144 atoms): 15 to 24 s each on one H100.", "r²SCAN single point, with a search for lower electronic states, in the DFT code, 3 runs (144 atoms): 47 to 61 s each on one H100.", "PBEsol single point, with a search for lower electronic states, in the DFT code, 2 runs (144 atoms): 30 to 32 s each on one H100.", "PBEsol single point, with a search for lower electronic states, in the DFT code, 2 runs (144 atoms): 26 to 40 s each on one H200.", "RPBE single point, with a search for lower electronic states, in the DFT code, 2 runs (144 atoms): 28 to 43 s each on one H100.", "RPBE single point, with a search for lower electronic states, in the DFT code, 2 runs (144 atoms): 25 to 38 s each on one H200."]}